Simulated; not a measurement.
{"series": "Thermal ALD from Co2(CO)8 and SiH2Cl2", "what_changes": "the film or its face", "about": "These values are gathered from the members' own records, and the series may have further members that aren't given here. A pair of members is compared in the methods that have both. The methods disagree on it if two put it in opposite orders, each by more than any stated margin, and it's otherwise too close to tell if one is within that margin. Signs are counted likewise. A percentage is null where the mean size is within the margin. Agreement between methods doesn't show that they're right.", "quantities": [{"quantity": "the lowest temperature at which the film grows, limited or not, in K", "methods_and_checks": ["Our own mean-field simulations of thermal ALD on one face of the film, every 25 °C from 50 to 650 °C, with rate constants from plane-wave DFT: rev-vdW-DF2's structures and vibrations, and each functional's single points. Doses are 10 Pa of the precursor for 2 s and 100 Pa of each co-reactant for 10 s. optB88-vdW is close kin to rev-vdW-DF2, and RPBE has no dispersion, which can give a molecule a false barrier to landing. The model has only the film's own surface and buries free carbon only where a quantity says so, so it can miss the decomposition that ends a real window. It assumes that by-products never return, so that an uphill cycle can run, that a dose of Si or B limits itself, and that just one layer of a compound film can react in a cycle, and mixes freely. It also assumes that H and a co-reactant's own species don't crowd the precursor's, though in DFT's layers they do. Many windows rest on that, so a note gives rev-vdW-DF2's value with shared crowding where it differs. Each cycle has its own list of steps, whose choice can change a carbon-bearing precursor's growth hundreds of times, and decide whether there is any. A full layer can jam, since a step's products need their whole size in it, which can give a false lack of growth. Growth can be very sensitive to those sizes: making one residue 7% smaller cut one cycle's a hundredfold, and giving fragments that differ only in H their own sizes, in place of one, moved some onsets by over 200 K, in several functionals alike. Growth counts as the film's where it's near its composition, the precursor doesn't go on depositing with its residues, and no one foreign solid stays favoured, with over one atom a nm² of its foreign elements on the face, through all the doses (in unlimited growth, the precursor's) of the last cycle, or of most of the last ones where they swing. One usually is after some dose, so a real film may be impure. Growth doesn't count as self-limited where a longer dose of the precursor, or of a co-reactant with Al or Zn, was found to raise the deposit steeply, to several layers. All four functionals put every checked deposition from a halide, a carbonyl or RuO4 too far uphill, by about half of its enthalpy's mean size, so a lack of growth, or etching, may be false even where they agree. This model missed our pass mark against published processes (70% of each outcome right, and temperatures within 50 K, better than guessing their median and 75% in order). So did an earlier version, whose cases guided its changes. It ran at its own doses, on flat faces, and is fitted to no case, but wasn't built blind to any. Growth counted, self-limited or not, at any temperature that the paper tried, unless one foreign solid stayed favoured. The figures are rev-vdW-DF2's. Its new cases are too few for a pass. Of 6 processes that grew the metal, it grew it in 3, but all of those are just old cases with one more dose. In 6 that grew an oxide or a nitride, it grew no metal, but nothing else either. For 7 precursors, its temperatures of decomposition were a mean 219 K from the published ones (42% of the absolute temperature; +162 K with its sign), or 120 K (23%; +40 K) if their carbon can become graphite, against 85 K for guessing their median. Many of the published ones are only upper bounds, and one is disputed. On the old cases, which are no test of the changes, it grew the metal in 19 of the 24 that did (RPBE in 4, and rev-vdW-DF2 in 2 if every adsorbate crowds every other), and wrongly in 3 of the 11 that didn't. It was off by 78 K (16%; +58 K) in 18 lowest reported temperatures of growth, against 47 K for guessing, and by 267 K (50%; +255 K) in 8 of decomposition, or 126 K (24%; +37 K) with graphite, against 86 K. Temperatures outside 50 to 650 °C count as those ends, and without graphite 9 of the 15 precursors didn't decompose below 650 °C. Most of the processes that grew the metal burn the ligands of Ru, Rh or Ir, and none confirms the model's growth from a chloride, or of a silicide or an aluminide. The model also missed our pass mark on published processes for Co, Cu, Ni, Pt, W and four nitrides, with no silicide or aluminide among them. They were listed beforehand, but the model was then changed after runs on closely related cycles, and a few weren't calculated. In rev-vdW-DF2 it grew the metal in 13 of 15 that did (7 if every adsorbate crowds every other, and 4 in RPBE), though two of those were only a Cu precursor's own decomposition. The count stayed at 13 until more of nitrogen's steps were added, which made it 14, but that came after these results had been seen, so the gain is no test. It grew the metal in just 2 of 12 more that had been set aside as poorer tests. It grew a conducting nitride in 2 of 10 that did, and only from 450 °C. Of 28 that gave an oxide, another nitride or nothing, it wrongly grew the conductor in 11 (4 with that crowding), and nothing in 14. With O₂ or O₃ as the only co-reactant, all 12 processes of Co, Cu, Ni and W really gave oxides, but it gave the metal in 7. It was off by a mean 122 K (23% of the absolute temperature; +89 K with its sign) in 11 lowest reported temperatures of growth, most of all on the nitrides, against 79 K for guessing their median. In 11 temperatures of decomposition, many only bounds and none on Cu or Ni, it was off by 264 K (51%; +264 K), or 135 K (26%; +84 K) with graphite, against 66 K. Those figures count as 650 °C the 2 that didn't grow below that, and the 7 that didn't decompose (1 with graphite)."], "members": [{"member": "CoSi(100)", "note": "None up to 923 K in rev-vdW-DF2, r²SCAN+rVV10 and optB88-vdW. The cycles already deposit from 898 K in optB88-vdW (solid C), and only the favouring of that solid keeps this from counting. How much of it would form wasn't calculated. At 600 °C in RPBE the deposit's ratio of Si to Co is over an eighth off 1, so some or all of it is another silicide or the metal, though it counts as CoSi. Any metal from the precursor by itself grows at this compound face's rates, though it would soon cover the face, so such growth may be false. The precursor's carbon has no sink in the model's main runs, so any that stays shuts the face, and limits the growth by assumption. A lack of deposition by the precursor alone, or a window's upper end, is therefore no sign that it's stable. In the other limit, if its carbon can also become graphite with no barrier, which may be too easy, the precursor alone first goes on depositing at 125 °C in rev-vdW-DF2. Only bare C atoms and chains become graphite, so any other fragments can jam the face, and delay that by over 100 K. ", "RPBE": 873.0}, {"member": "CoSi₂(110)", "note": "None up to 923 K in rev-vdW-DF2, optB88-vdW and RPBE. With shared crowding, 848 K. The cycles already deposit from 423 K in rev-vdW-DF2 (solid C), 473 K in r²SCAN+rVV10 (solid SiC) and 373 K in optB88-vdW (solid C), and only the favouring of that solid keeps this from counting. How much of it would form wasn't calculated. Any metal from the precursor by itself grows at this compound face's rates, though it would soon cover the face, so such growth may be false. The precursor's carbon has no sink in the model's main runs, so any that stays shuts the face, and limits the growth by assumption. A lack of deposition by the precursor alone, or a window's upper end, is therefore no sign that it's stable. In the other limit, if its carbon can also become graphite with no barrier, which may be too easy, the precursor alone first goes on depositing at 225 °C in rev-vdW-DF2. Only bare C atoms and chains become graphite, so any other fragments can jam the face, and delay that by over 100 K. CoCl2 leaves as fast as its vapour pressure in the model allows at 275 to 325 °C in r²SCAN+rVV10. That rate is an upper bound, and the pressure can be several powers of ten off, so any etching, onset or end of growth there is unsure. Growth counts as self-limited at 175 to 275 °C in r²SCAN+rVV10, though it's unlimited at a lower temperature. Only thresholds tell the two apart, so it may still rise in step with the dose. At 250 °C in rev-vdW-DF2; 250 °C in optB88-vdW the cycles don't settle, but swing, and their mean is given. Such swings need the model's uniform layer, and may not be real. In rev-vdW-DF2 at 150 to 200 °C a dose converts or removes nearly all of the main solid in the one layer within reach, so with a deeper reach it might go on. Near or below the simulated amounts of SiCl*, DFT's layers rebuild the face or react, so their saturation is unsure, and a real face may go on reacting.", "r²SCAN+rVV10": 548.0}, {"member": "CoSi₂(111)", "note": "None up to 923 K in rev-vdW-DF2, r²SCAN+rVV10, optB88-vdW and RPBE. Any metal from the precursor by itself grows at this compound face's rates, though it would soon cover the face, so such growth may be false. The precursor's carbon has no sink in the model's main runs, so any that stays shuts the face, and limits the growth by assumption. A lack of deposition by the precursor alone, or a window's upper end, is therefore no sign that it's stable. In the other limit, if its carbon can also become graphite with no barrier, which may be too easy, the precursor alone first goes on depositing at 275 °C in rev-vdW-DF2. Only bare C atoms and chains become graphite, so any other fragments can jam the face, and delay that by over 100 K. Near or below the simulated amounts of Cl*, DFT's layers rebuild the face or react, so their saturation is unsure, and a real face may go on reacting."}]}, {"quantity": "the lowest temperature at which the precursor by itself goes on depositing its metal, or a carbide, nitride, oxide or phosphide of it, in K", "methods_and_checks": ["Our own mean-field simulations of thermal ALD on one face of the film, every 25 °C from 50 to 650 °C, with rate constants from plane-wave DFT: rev-vdW-DF2's structures and vibrations, and each functional's single points. Doses are 10 Pa of the precursor for 2 s and 100 Pa of each co-reactant for 10 s. optB88-vdW is close kin to rev-vdW-DF2, and RPBE has no dispersion, which can give a molecule a false barrier to landing. The model has only the film's own surface and buries free carbon only where a quantity says so, so it can miss the decomposition that ends a real window. It assumes that by-products never return, so that an uphill cycle can run, that a dose of Si or B limits itself, and that just one layer of a compound film can react in a cycle, and mixes freely. It also assumes that H and a co-reactant's own species don't crowd the precursor's, though in DFT's layers they do. Many windows rest on that, so a note gives rev-vdW-DF2's value with shared crowding where it differs. Each cycle has its own list of steps, whose choice can change a carbon-bearing precursor's growth hundreds of times, and decide whether there is any. A full layer can jam, since a step's products need their whole size in it, which can give a false lack of growth. Growth can be very sensitive to those sizes: making one residue 7% smaller cut one cycle's a hundredfold, and giving fragments that differ only in H their own sizes, in place of one, moved some onsets by over 200 K, in several functionals alike. Growth counts as the film's where it's near its composition, the precursor doesn't go on depositing with its residues, and no one foreign solid stays favoured, with over one atom a nm² of its foreign elements on the face, through all the doses (in unlimited growth, the precursor's) of the last cycle, or of most of the last ones where they swing. One usually is after some dose, so a real film may be impure. Growth doesn't count as self-limited where a longer dose of the precursor, or of a co-reactant with Al or Zn, was found to raise the deposit steeply, to several layers. All four functionals put every checked deposition from a halide, a carbonyl or RuO4 too far uphill, by about half of its enthalpy's mean size, so a lack of growth, or etching, may be false even where they agree. This model missed our pass mark against published processes (70% of each outcome right, and temperatures within 50 K, better than guessing their median and 75% in order). So did an earlier version, whose cases guided its changes. It ran at its own doses, on flat faces, and is fitted to no case, but wasn't built blind to any. Growth counted, self-limited or not, at any temperature that the paper tried, unless one foreign solid stayed favoured. The figures are rev-vdW-DF2's. Its new cases are too few for a pass. Of 6 processes that grew the metal, it grew it in 3, but all of those are just old cases with one more dose. In 6 that grew an oxide or a nitride, it grew no metal, but nothing else either. For 7 precursors, its temperatures of decomposition were a mean 219 K from the published ones (42% of the absolute temperature; +162 K with its sign), or 120 K (23%; +40 K) if their carbon can become graphite, against 85 K for guessing their median. Many of the published ones are only upper bounds, and one is disputed. On the old cases, which are no test of the changes, it grew the metal in 19 of the 24 that did (RPBE in 4, and rev-vdW-DF2 in 2 if every adsorbate crowds every other), and wrongly in 3 of the 11 that didn't. It was off by 78 K (16%; +58 K) in 18 lowest reported temperatures of growth, against 47 K for guessing, and by 267 K (50%; +255 K) in 8 of decomposition, or 126 K (24%; +37 K) with graphite, against 86 K. Temperatures outside 50 to 650 °C count as those ends, and without graphite 9 of the 15 precursors didn't decompose below 650 °C. Most of the processes that grew the metal burn the ligands of Ru, Rh or Ir, and none confirms the model's growth from a chloride, or of a silicide or an aluminide. The model also missed our pass mark on published processes for Co, Cu, Ni, Pt, W and four nitrides, with no silicide or aluminide among them. They were listed beforehand, but the model was then changed after runs on closely related cycles, and a few weren't calculated. In rev-vdW-DF2 it grew the metal in 13 of 15 that did (7 if every adsorbate crowds every other, and 4 in RPBE), though two of those were only a Cu precursor's own decomposition. The count stayed at 13 until more of nitrogen's steps were added, which made it 14, but that came after these results had been seen, so the gain is no test. It grew the metal in just 2 of 12 more that had been set aside as poorer tests. It grew a conducting nitride in 2 of 10 that did, and only from 450 °C. Of 28 that gave an oxide, another nitride or nothing, it wrongly grew the conductor in 11 (4 with that crowding), and nothing in 14. With O₂ or O₃ as the only co-reactant, all 12 processes of Co, Cu, Ni and W really gave oxides, but it gave the metal in 7. It was off by a mean 122 K (23% of the absolute temperature; +89 K with its sign) in 11 lowest reported temperatures of growth, most of all on the nitrides, against 79 K for guessing their median. In 11 temperatures of decomposition, many only bounds and none on Cu or Ni, it was off by 264 K (51%; +264 K), or 135 K (26%; +84 K) with graphite, against 66 K. Those figures count as 650 °C the 2 that didn't grow below that, and the 7 that didn't decompose (1 with graphite)."], "members": [{"member": "CoSi(100)", "note": "Perhaps lower in RPBE. Any metal from the precursor by itself grows at this compound face's rates, though it would soon cover the face, so such growth may be false. The precursor's carbon has no sink in the model's main runs, so any that stays shuts the face, and limits the growth by assumption. A lack of deposition by the precursor alone, or a window's upper end, is therefore no sign that it's stable. In the other limit, if its carbon can also become graphite with no barrier, which may be too easy, the precursor alone first goes on depositing at 125 °C in rev-vdW-DF2. Only bare C atoms and chains become graphite, so any other fragments can jam the face, and delay that by over 100 K.", "rev-vdW-DF2": 398.0, "r²SCAN+rVV10": 398.0, "optB88-vdW": 398.0, "RPBE": 323.0}, {"member": "CoSi₂(110)", "note": "With shared crowding, 473 K. Any metal from the precursor by itself grows at this compound face's rates, though it would soon cover the face, so such growth may be false. The precursor's carbon has no sink in the model's main runs, so any that stays shuts the face, and limits the growth by assumption. A lack of deposition by the precursor alone, or a window's upper end, is therefore no sign that it's stable. In the other limit, if its carbon can also become graphite with no barrier, which may be too easy, the precursor alone first goes on depositing at 225 °C in rev-vdW-DF2. Only bare C atoms and chains become graphite, so any other fragments can jam the face, and delay that by over 100 K.", "rev-vdW-DF2": 498.0, "r²SCAN+rVV10": 448.0, "optB88-vdW": 448.0, "RPBE": 648.0}, {"member": "CoSi₂(111)", "note": "Any metal from the precursor by itself grows at this compound face's rates, though it would soon cover the face, so such growth may be false. The precursor's carbon has no sink in the model's main runs, so any that stays shuts the face, and limits the growth by assumption. A lack of deposition by the precursor alone, or a window's upper end, is therefore no sign that it's stable. In the other limit, if its carbon can also become graphite with no barrier, which may be too easy, the precursor alone first goes on depositing at 275 °C in rev-vdW-DF2. Only bare C atoms and chains become graphite, so any other fragments can jam the face, and delay that by over 100 K.", "rev-vdW-DF2": 548.0, "r²SCAN+rVV10": 473.0, "optB88-vdW": 548.0, "RPBE": 548.0}], "agreement": {"all methods but RPBE": {"on_each_member's_sign": {"agree": 3, "disagree": 0}, "on_each_pair's_order": {"agree": 2, "disagree": 0, "too_close_to_tell": 1}}, "all methods": {"on_each_member's_sign": {"agree": 3, "disagree": 0}, "on_each_pair's_order": {"agree": 2, "disagree": 1}}, "r²SCAN+rVV10 against rev-vdW-DF2": {"on_each_member's_sign": {"agree": 3, "disagree": 0}, "on_each_pair's_order": {"agree": 2, "disagree": 0, "too_close_to_tell": 1}, "mean_difference": -41.7, "mean_absolute_difference_as_percent_of_the_mean_size": 8.7, "mean_absolute_difference_in_changes_between_members_as_percent_of_their_mean_size": 50.0}, "optB88-vdW against rev-vdW-DF2": {"on_each_member's_sign": {"agree": 3, "disagree": 0}, "on_each_pair's_order": {"agree": 3, "disagree": 0}, "mean_difference": -16.7, "mean_absolute_difference_as_percent_of_the_mean_size": 3.5, "mean_absolute_difference_in_changes_between_members_as_percent_of_their_mean_size": 33.3}, "RPBE against rev-vdW-DF2": {"on_each_member's_sign": {"agree": 3, "disagree": 0}, "on_each_pair's_order": {"agree": 2, "disagree": 1}, "mean_absolute_difference_as_percent_of_the_mean_size": 15.6, "mean_absolute_difference_in_changes_between_members_as_percent_of_their_mean_size": 150.0}}}, {"quantity": "the lowest temperature at which the precursor by itself goes on depositing if its carbon can also become graphite with no barrier, in K", "methods_and_checks": ["Our own mean-field simulations of thermal ALD on one face of the film, every 25 °C from 50 to 650 °C, with rate constants from plane-wave DFT: rev-vdW-DF2's structures and vibrations, and each functional's single points. Doses are 10 Pa of the precursor for 2 s and 100 Pa of each co-reactant for 10 s. optB88-vdW is close kin to rev-vdW-DF2, and RPBE has no dispersion, which can give a molecule a false barrier to landing. The model has only the film's own surface and buries free carbon only where a quantity says so, so it can miss the decomposition that ends a real window. It assumes that by-products never return, so that an uphill cycle can run, that a dose of Si or B limits itself, and that just one layer of a compound film can react in a cycle, and mixes freely. It also assumes that H and a co-reactant's own species don't crowd the precursor's, though in DFT's layers they do. Many windows rest on that, so a note gives rev-vdW-DF2's value with shared crowding where it differs. Each cycle has its own list of steps, whose choice can change a carbon-bearing precursor's growth hundreds of times, and decide whether there is any. A full layer can jam, since a step's products need their whole size in it, which can give a false lack of growth. Growth can be very sensitive to those sizes: making one residue 7% smaller cut one cycle's a hundredfold, and giving fragments that differ only in H their own sizes, in place of one, moved some onsets by over 200 K, in several functionals alike. Growth counts as the film's where it's near its composition, the precursor doesn't go on depositing with its residues, and no one foreign solid stays favoured, with over one atom a nm² of its foreign elements on the face, through all the doses (in unlimited growth, the precursor's) of the last cycle, or of most of the last ones where they swing. One usually is after some dose, so a real film may be impure. Growth doesn't count as self-limited where a longer dose of the precursor, or of a co-reactant with Al or Zn, was found to raise the deposit steeply, to several layers. All four functionals put every checked deposition from a halide, a carbonyl or RuO4 too far uphill, by about half of its enthalpy's mean size, so a lack of growth, or etching, may be false even where they agree. This model missed our pass mark against published processes (70% of each outcome right, and temperatures within 50 K, better than guessing their median and 75% in order). So did an earlier version, whose cases guided its changes. It ran at its own doses, on flat faces, and is fitted to no case, but wasn't built blind to any. Growth counted, self-limited or not, at any temperature that the paper tried, unless one foreign solid stayed favoured. The figures are rev-vdW-DF2's. Its new cases are too few for a pass. Of 6 processes that grew the metal, it grew it in 3, but all of those are just old cases with one more dose. In 6 that grew an oxide or a nitride, it grew no metal, but nothing else either. For 7 precursors, its temperatures of decomposition were a mean 219 K from the published ones (42% of the absolute temperature; +162 K with its sign), or 120 K (23%; +40 K) if their carbon can become graphite, against 85 K for guessing their median. Many of the published ones are only upper bounds, and one is disputed. On the old cases, which are no test of the changes, it grew the metal in 19 of the 24 that did (RPBE in 4, and rev-vdW-DF2 in 2 if every adsorbate crowds every other), and wrongly in 3 of the 11 that didn't. It was off by 78 K (16%; +58 K) in 18 lowest reported temperatures of growth, against 47 K for guessing, and by 267 K (50%; +255 K) in 8 of decomposition, or 126 K (24%; +37 K) with graphite, against 86 K. Temperatures outside 50 to 650 °C count as those ends, and without graphite 9 of the 15 precursors didn't decompose below 650 °C. Most of the processes that grew the metal burn the ligands of Ru, Rh or Ir, and none confirms the model's growth from a chloride, or of a silicide or an aluminide. The model also missed our pass mark on published processes for Co, Cu, Ni, Pt, W and four nitrides, with no silicide or aluminide among them. They were listed beforehand, but the model was then changed after runs on closely related cycles, and a few weren't calculated. In rev-vdW-DF2 it grew the metal in 13 of 15 that did (7 if every adsorbate crowds every other, and 4 in RPBE), though two of those were only a Cu precursor's own decomposition. The count stayed at 13 until more of nitrogen's steps were added, which made it 14, but that came after these results had been seen, so the gain is no test. It grew the metal in just 2 of 12 more that had been set aside as poorer tests. It grew a conducting nitride in 2 of 10 that did, and only from 450 °C. Of 28 that gave an oxide, another nitride or nothing, it wrongly grew the conductor in 11 (4 with that crowding), and nothing in 14. With O₂ or O₃ as the only co-reactant, all 12 processes of Co, Cu, Ni and W really gave oxides, but it gave the metal in 7. It was off by a mean 122 K (23% of the absolute temperature; +89 K with its sign) in 11 lowest reported temperatures of growth, most of all on the nitrides, against 79 K for guessing their median. In 11 temperatures of decomposition, many only bounds and none on Cu or Ni, it was off by 264 K (51%; +264 K), or 135 K (26%; +84 K) with graphite, against 66 K. Those figures count as 650 °C the 2 that didn't grow below that, and the 7 that didn't decompose (1 with graphite)."], "members": [{"member": "CoSi(100)", "note": "Perhaps lower in RPBE. Any metal from the precursor by itself grows at this compound face's rates, though it would soon cover the face, so such growth may be false. The precursor's carbon has no sink in the model's main runs, so any that stays shuts the face, and limits the growth by assumption. A lack of deposition by the precursor alone, or a window's upper end, is therefore no sign that it's stable. In the other limit, if its carbon can also become graphite with no barrier, which may be too easy, the precursor alone first goes on depositing at 125 °C in rev-vdW-DF2. Only bare C atoms and chains become graphite, so any other fragments can jam the face, and delay that by over 100 K.", "rev-vdW-DF2": 398.0, "r²SCAN+rVV10": 398.0, "optB88-vdW": 398.0, "RPBE": 323.0}, {"member": "CoSi₂(110)", "note": "With shared crowding, 473 K. Any metal from the precursor by itself grows at this compound face's rates, though it would soon cover the face, so such growth may be false. The precursor's carbon has no sink in the model's main runs, so any that stays shuts the face, and limits the growth by assumption. A lack of deposition by the precursor alone, or a window's upper end, is therefore no sign that it's stable. In the other limit, if its carbon can also become graphite with no barrier, which may be too easy, the precursor alone first goes on depositing at 225 °C in rev-vdW-DF2. Only bare C atoms and chains become graphite, so any other fragments can jam the face, and delay that by over 100 K.", "rev-vdW-DF2": 498.0, "r²SCAN+rVV10": 448.0, "optB88-vdW": 448.0, "RPBE": 648.0}, {"member": "CoSi₂(111)", "note": "Any metal from the precursor by itself grows at this compound face's rates, though it would soon cover the face, so such growth may be false. The precursor's carbon has no sink in the model's main runs, so any that stays shuts the face, and limits the growth by assumption. A lack of deposition by the precursor alone, or a window's upper end, is therefore no sign that it's stable. In the other limit, if its carbon can also become graphite with no barrier, which may be too easy, the precursor alone first goes on depositing at 275 °C in rev-vdW-DF2. Only bare C atoms and chains become graphite, so any other fragments can jam the face, and delay that by over 100 K.", "rev-vdW-DF2": 548.0, "r²SCAN+rVV10": 473.0, "optB88-vdW": 548.0, "RPBE": 548.0}], "agreement": {"all methods but RPBE": {"on_each_member's_sign": {"agree": 3, "disagree": 0}, "on_each_pair's_order": {"agree": 2, "disagree": 0, "too_close_to_tell": 1}}, "all methods": {"on_each_member's_sign": {"agree": 3, "disagree": 0}, "on_each_pair's_order": {"agree": 2, "disagree": 1}}, "r²SCAN+rVV10 against rev-vdW-DF2": {"on_each_member's_sign": {"agree": 3, "disagree": 0}, "on_each_pair's_order": {"agree": 2, "disagree": 0, "too_close_to_tell": 1}, "mean_difference": -41.7, "mean_absolute_difference_as_percent_of_the_mean_size": 8.7, "mean_absolute_difference_in_changes_between_members_as_percent_of_their_mean_size": 50.0}, "optB88-vdW against rev-vdW-DF2": {"on_each_member's_sign": {"agree": 3, "disagree": 0}, "on_each_pair's_order": {"agree": 3, "disagree": 0}, "mean_difference": -16.7, "mean_absolute_difference_as_percent_of_the_mean_size": 3.5, "mean_absolute_difference_in_changes_between_members_as_percent_of_their_mean_size": 33.3}, "RPBE against rev-vdW-DF2": {"on_each_member's_sign": {"agree": 3, "disagree": 0}, "on_each_pair's_order": {"agree": 2, "disagree": 1}, "mean_absolute_difference_as_percent_of_the_mean_size": 15.6, "mean_absolute_difference_in_changes_between_members_as_percent_of_their_mean_size": 150.0}}}, {"quantity": "the width of the film's window of self-limited growth up to 400 °C, in K (25 for each temperature in it)", "methods_and_checks": ["Our own mean-field simulations of thermal ALD on one face of the film, every 25 °C from 50 to 650 °C, with rate constants from plane-wave DFT: rev-vdW-DF2's structures and vibrations, and each functional's single points. Doses are 10 Pa of the precursor for 2 s and 100 Pa of each co-reactant for 10 s. optB88-vdW is close kin to rev-vdW-DF2, and RPBE has no dispersion, which can give a molecule a false barrier to landing. The model has only the film's own surface and buries free carbon only where a quantity says so, so it can miss the decomposition that ends a real window. It assumes that by-products never return, so that an uphill cycle can run, that a dose of Si or B limits itself, and that just one layer of a compound film can react in a cycle, and mixes freely. It also assumes that H and a co-reactant's own species don't crowd the precursor's, though in DFT's layers they do. Many windows rest on that, so a note gives rev-vdW-DF2's value with shared crowding where it differs. Each cycle has its own list of steps, whose choice can change a carbon-bearing precursor's growth hundreds of times, and decide whether there is any. A full layer can jam, since a step's products need their whole size in it, which can give a false lack of growth. Growth can be very sensitive to those sizes: making one residue 7% smaller cut one cycle's a hundredfold, and giving fragments that differ only in H their own sizes, in place of one, moved some onsets by over 200 K, in several functionals alike. Growth counts as the film's where it's near its composition, the precursor doesn't go on depositing with its residues, and no one foreign solid stays favoured, with over one atom a nm² of its foreign elements on the face, through all the doses (in unlimited growth, the precursor's) of the last cycle, or of most of the last ones where they swing. One usually is after some dose, so a real film may be impure. Growth doesn't count as self-limited where a longer dose of the precursor, or of a co-reactant with Al or Zn, was found to raise the deposit steeply, to several layers. All four functionals put every checked deposition from a halide, a carbonyl or RuO4 too far uphill, by about half of its enthalpy's mean size, so a lack of growth, or etching, may be false even where they agree. This model missed our pass mark against published processes (70% of each outcome right, and temperatures within 50 K, better than guessing their median and 75% in order). So did an earlier version, whose cases guided its changes. It ran at its own doses, on flat faces, and is fitted to no case, but wasn't built blind to any. Growth counted, self-limited or not, at any temperature that the paper tried, unless one foreign solid stayed favoured. The figures are rev-vdW-DF2's. Its new cases are too few for a pass. Of 6 processes that grew the metal, it grew it in 3, but all of those are just old cases with one more dose. In 6 that grew an oxide or a nitride, it grew no metal, but nothing else either. For 7 precursors, its temperatures of decomposition were a mean 219 K from the published ones (42% of the absolute temperature; +162 K with its sign), or 120 K (23%; +40 K) if their carbon can become graphite, against 85 K for guessing their median. Many of the published ones are only upper bounds, and one is disputed. On the old cases, which are no test of the changes, it grew the metal in 19 of the 24 that did (RPBE in 4, and rev-vdW-DF2 in 2 if every adsorbate crowds every other), and wrongly in 3 of the 11 that didn't. It was off by 78 K (16%; +58 K) in 18 lowest reported temperatures of growth, against 47 K for guessing, and by 267 K (50%; +255 K) in 8 of decomposition, or 126 K (24%; +37 K) with graphite, against 86 K. Temperatures outside 50 to 650 °C count as those ends, and without graphite 9 of the 15 precursors didn't decompose below 650 °C. Most of the processes that grew the metal burn the ligands of Ru, Rh or Ir, and none confirms the model's growth from a chloride, or of a silicide or an aluminide. The model also missed our pass mark on published processes for Co, Cu, Ni, Pt, W and four nitrides, with no silicide or aluminide among them. They were listed beforehand, but the model was then changed after runs on closely related cycles, and a few weren't calculated. In rev-vdW-DF2 it grew the metal in 13 of 15 that did (7 if every adsorbate crowds every other, and 4 in RPBE), though two of those were only a Cu precursor's own decomposition. The count stayed at 13 until more of nitrogen's steps were added, which made it 14, but that came after these results had been seen, so the gain is no test. It grew the metal in just 2 of 12 more that had been set aside as poorer tests. It grew a conducting nitride in 2 of 10 that did, and only from 450 °C. Of 28 that gave an oxide, another nitride or nothing, it wrongly grew the conductor in 11 (4 with that crowding), and nothing in 14. With O₂ or O₃ as the only co-reactant, all 12 processes of Co, Cu, Ni and W really gave oxides, but it gave the metal in 7. It was off by a mean 122 K (23% of the absolute temperature; +89 K with its sign) in 11 lowest reported temperatures of growth, most of all on the nitrides, against 79 K for guessing their median. In 11 temperatures of decomposition, many only bounds and none on Cu or Ni, it was off by 264 K (51%; +264 K), or 135 K (26%; +84 K) with graphite, against 66 K. Those figures count as 650 °C the 2 that didn't grow below that, and the 7 that didn't decompose (1 with graphite)."], "members": [{"member": "CoSi(100)", "note": "At 600 °C in RPBE the deposit's ratio of Si to Co is over an eighth off 1, so some or all of it is another silicide or the metal, though it counts as CoSi. Any metal from the precursor by itself grows at this compound face's rates, though it would soon cover the face, so such growth may be false. The precursor's carbon has no sink in the model's main runs, so any that stays shuts the face, and limits the growth by assumption. A lack of deposition by the precursor alone, or a window's upper end, is therefore no sign that it's stable. In the other limit, if its carbon can also become graphite with no barrier, which may be too easy, the precursor alone first goes on depositing at 125 °C in rev-vdW-DF2. Only bare C atoms and chains become graphite, so any other fragments can jam the face, and delay that by over 100 K. ", "rev-vdW-DF2": 0.0, "r²SCAN+rVV10": 0.0, "optB88-vdW": 0.0, "RPBE": 0.0}, {"member": "CoSi₂(110)", "note": "Any metal from the precursor by itself grows at this compound face's rates, though it would soon cover the face, so such growth may be false. The precursor's carbon has no sink in the model's main runs, so any that stays shuts the face, and limits the growth by assumption. A lack of deposition by the precursor alone, or a window's upper end, is therefore no sign that it's stable. In the other limit, if its carbon can also become graphite with no barrier, which may be too easy, the precursor alone first goes on depositing at 225 °C in rev-vdW-DF2. Only bare C atoms and chains become graphite, so any other fragments can jam the face, and delay that by over 100 K. CoCl2 leaves as fast as its vapour pressure in the model allows at 275 to 325 °C in r²SCAN+rVV10. That rate is an upper bound, and the pressure can be several powers of ten off, so any etching, onset or end of growth there is unsure. Growth counts as self-limited at 175 to 275 °C in r²SCAN+rVV10, though it's unlimited at a lower temperature. Only thresholds tell the two apart, so it may still rise in step with the dose. At 250 °C in rev-vdW-DF2; 250 °C in optB88-vdW the cycles don't settle, but swing, and their mean is given. Such swings need the model's uniform layer, and may not be real. In rev-vdW-DF2 at 150 to 200 °C a dose converts or removes nearly all of the main solid in the one layer within reach, so with a deeper reach it might go on. Near or below the simulated amounts of SiCl*, DFT's layers rebuild the face or react, so their saturation is unsure, and a real face may go on reacting.", "rev-vdW-DF2": 0.0, "optB88-vdW": 0.0, "RPBE": 0.0}, {"member": "CoSi₂(111)", "note": "Any metal from the precursor by itself grows at this compound face's rates, though it would soon cover the face, so such growth may be false. The precursor's carbon has no sink in the model's main runs, so any that stays shuts the face, and limits the growth by assumption. A lack of deposition by the precursor alone, or a window's upper end, is therefore no sign that it's stable. In the other limit, if its carbon can also become graphite with no barrier, which may be too easy, the precursor alone first goes on depositing at 275 °C in rev-vdW-DF2. Only bare C atoms and chains become graphite, so any other fragments can jam the face, and delay that by over 100 K. Near or below the simulated amounts of Cl*, DFT's layers rebuild the face or react, so their saturation is unsure, and a real face may go on reacting.", "rev-vdW-DF2": 0.0, "r²SCAN+rVV10": 0.0, "optB88-vdW": 0.0, "RPBE": 0.0}]}]}